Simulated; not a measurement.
{"series": "Adsorption of Sn(NMe2)4 on Si(111)", "what_changes": "how the surface is ended", "about": "These values are gathered from the members' own records, and the series may have further members that aren't given here. A pair of members is compared in the methods that have both. The methods disagree on it if two put it in opposite orders, each by more than any stated margin, and it's otherwise too close to tell if one is within that margin. Signs are counted likewise. A percentage is null where the mean size is within the margin. Agreement between methods doesn't show that they're right.", "quantities": [{"quantity": "adsorption energy, in eV", "methods_and_checks": ["Plane-wave PAW DFT, with one adsorbate in a periodic slab's cell. A learned potential proposed the poses, r²SCAN+rVV10 relaxed the best, and the other functionals took its lowest structure, which they relaxed again on metals and left as it was elsewhere, so another form may be lower in them. Each value is for the lowest structure found in which the adsorbate stays whole, counted from the clean slab and the free adsorbate, and is negative for binding. A member that reacted in every start, or in effect in its lowest structure, is missing. Reactions weren't searched for and no barrier was calculated, so a member with no remark on a lower product may be only metastable too. Members can also differ in their cell, as each one's coverage shows, and unlike surfaces in their slab's thickness and in how fully they're ended."], "members": [{"member": "Si(111), with one CH₃ on each top Si atom", "note": "0.9 per nm²; no bond to the surface; its class is unchecked against measurements", "r²SCAN+rVV10": -0.55, "rev-vdW-DF2": -0.49, "RPBE-D3": -0.51, "HSE06-D3": -0.55, "ωB97M-V": -0.61}, {"member": "Si(111), with one Cl on each top Si atom", "note": "0.9 per nm²; no bond to the surface; its class is unchecked against measurements", "r²SCAN+rVV10": -0.59, "rev-vdW-DF2": -0.55, "RPBE-D3": -0.55, "HSE06-D3": -0.63, "ωB97M-V": -0.67}, {"member": "Si(111), with one H on each top Si atom", "note": "0.9 per nm²; no bond to the surface; its class is unchecked against measurements", "r²SCAN+rVV10": -0.53, "rev-vdW-DF2": -0.54, "RPBE-D3": -0.53, "HSE06-D3": -0.71, "ωB97M-V": -0.67}], "agreement": {"margin": 0.05, "all methods": {"on_each_member's_sign": {"agree": 3, "disagree": 0}, "on_each_pair's_order": {"agree": 0, "disagree": 1, "too_close_to_tell": 2}}, "rev-vdW-DF2 against r²SCAN+rVV10": {"on_each_member's_sign": {"agree": 3, "disagree": 0}, "on_each_pair's_order": {"agree": 0, "disagree": 0, "too_close_to_tell": 3}, "mean_difference": 0.03, "mean_absolute_difference_as_percent_of_the_mean_size": 6.6, "mean_absolute_difference_in_changes_between_members_as_percent_of_their_mean_size": null}, "RPBE-D3 against r²SCAN+rVV10": {"on_each_member's_sign": {"agree": 3, "disagree": 0}, "on_each_pair's_order": {"agree": 0, "disagree": 0, "too_close_to_tell": 3}, "mean_difference": 0.0267, "mean_absolute_difference_as_percent_of_the_mean_size": 4.8, "mean_absolute_difference_in_changes_between_members_as_percent_of_their_mean_size": null}, "HSE06-D3 against r²SCAN+rVV10": {"on_each_member's_sign": {"agree": 3, "disagree": 0}, "on_each_pair's_order": {"agree": 0, "disagree": 1, "too_close_to_tell": 2}, "mean_difference": -0.0733, "mean_absolute_difference_as_percent_of_the_mean_size": 13.2, "mean_absolute_difference_in_changes_between_members_as_percent_of_their_mean_size": null}, "ωB97M-V against r²SCAN+rVV10": {"on_each_member's_sign": {"agree": 3, "disagree": 0}, "on_each_pair's_order": {"agree": 0, "disagree": 0, "too_close_to_tell": 3}, "mean_difference": -0.0933, "mean_absolute_difference_as_percent_of_the_mean_size": 16.8, "mean_absolute_difference_in_changes_between_members_as_percent_of_their_mean_size": null}}}]}